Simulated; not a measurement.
{"formula": "LuCu2O4", "space_group": "C2/c", "property": "phonon spectrum", "method": {"name": "harmonic phonons by finite displacements in r²SCAN", "program": "The DFT code for the forces and phonopy 4.13 for the interpolation, with our own scripts for the force constants and sums", "known_error": "In our tests of r²SCAN on magnetic insulators, mostly with a U, the highest optical frequency at Γ, without any longitudinal shift, was typically 1% from the measured one and at worst 35% (17 crystals), and the entropy, which lacks the spins' part, up to 22% too low (4)."}, "notes": ["The force constants are from frozen waves at 6 distinct wavevectors, on a superlattice that is at least 11 Å across.", "The LO–TO splitting is from Born charges and ε∞ found by perturbation theory with PBEsol+U, on the crystal as relaxed in PBEsol+U, with a U of 7 eV on Cu, so the longitudinal modes and the highest frequency are less sure than the rest.", "The optical frequencies at Γ are without the shift of the longitudinal modes.", "The sums over the modes are given whether or not the crystal survives to each temperature, and leave out anharmonicity, thermal expansion and the spins' part.", "An instability between the calculated wavevectors could be missed, as could a weak one to a uniform strain.", "The Debye temperature is that of a Debye spectrum with the same mean frequency, and can lie far from the usual one, which rests on the sound waves.", "The dispersion's lines are in the reciprocal axes of the conventional cell, and run from Γ up to the wave that doubles the primitive cell. A point with * is interpolated, which is least sure for the lowest branches, and can make a real mode imaginary. At ζ = 0 the longitudinal modes have their shift for that direction.", "Wavevectors q are in the reciprocal axes of the conventional cell. After ≡ comes the shortest equivalent one.", "The remaining notes are on the crystal's structure and ground state.", "r²SCAN can choose the wrong magnetic order, or give one to a crystal that really has none."], "caution": "The crystal's structure or ground state is in some doubt; see the notes after the results.", "structure": {"cell": {"a": 7.741, "b": 9.492, "c": 5.531, "beta": 133.64}, "sites": [["Lu", "4e", 0, 0.3752, 0.25], ["Cu", "4a", 0, 0, 0], ["Cu", "4c", 0.25, 0.25, 0], ["O", "8f", 0.1563, 0.1794, 0.2028], ["O", "8f", 0.2055, 0.4258, 0.0965]], "relaxed_in": "r²SCAN", "starting_structure": "a guess, made by putting other elements into another crystal's structure, and relaxing or resizing it with learned potentials"}, "values": {"has_imaginary_modes": false, "highest_frequency_cm-1": 665, "optical_frequencies_at_gamma_cm-1": [136, 141, 142, 146, 148, 154, 174, 183, 188, 199, 201, 210, 248, 262, 305, 308, 333, 343, 345, 361, 384, 404, 429, 449, 452, 473, 488, 511, 514, 518, 524, 536, 540, 557, 594, 609, 619, 628, 662], "highest_longitudinal_frequency_at_gamma_cm-1": 663, "frequencies_at_zone_boundary_cm-1": {"q = (1/2, 1/2, 1/2)": [75, 94, 98, 111, 127, 142, 148, 153, 163, 165, 187, 188, 195, 207, 211, 226, 244, 291, 299, 329, 347, 373, 385, 393, 404, 421, 427, 445, 465, 473, 489, 502, 525, 534, 562, 563, 589, 602, 610, 612, 635, 665], "q = (1/2, 1/2, 0)": [80, 93, 99, 109, 120, 136, 148, 150, 170, 179, 182, 191, 197, 198, 212, 226, 232, 297, 308, 344, 349, 354, 381, 394, 404, 420, 428, 446, 476, 481, 506, 510, 521, 536, 545, 570, 571, 594, 623, 630, 636, 637], "q = (1, 0, 0) ≡ (0, 1, 0)": [93, 95, 96, 102, 127, 130, 137, 157, 172, 186, 187, 188, 190, 206, 209, 216, 230, 252, 321, 343, 354, 383, 389, 390, 399, 411, 419, 446, 476, 478, 487, 510, 510, 522, 564, 579, 587, 596, 606, 610, 648, 657], "q = (0, 0, 1/2)": [99, 99, 111, 111, 121, 121, 148, 148, 174, 174, 185, 185, 192, 192, 220, 220, 270, 270, 331, 331, 343, 343, 389, 389, 408, 408, 431, 431, 468, 468, 506, 506, 538, 538, 561, 561, 583, 583, 624, 624, 639, 639], "q = (1, 0, 1/2)": [99, 99, 106, 106, 128, 128, 154, 154, 166, 166, 195, 195, 200, 200, 204, 204, 276, 276, 329, 329, 358, 358, 385, 385, 398, 398, 426, 426, 480, 480, 509, 509, 524, 524, 553, 553, 590, 590, 629, 629, 647, 647]}, "dispersion_cm-1": {"(ζ, 0, 0)": {"ζ = 0": [0, 0, 0, 136, 141, 142, 146, 148, 167, 174, 187, 188, 199, 201, 210, 249, 266, 305, 308, 333, 343, 345, 375, 391, 404, 429, 449, 452, 488, 509, 514, 518, 524, 528, 536, 540, 557, 596, 609, 619, 632, 662], "ζ = 1/2*": [74, 76, 108, 114, 115, 134, 149, 159, 169, 171, 181, 188, 191, 208, 209, 224, 258, 276, 312, 341, 349, 364, 379, 394, 398, 416, 434, 452, 478, 488, 493, 513, 520, 541, 555, 563, 567, 603, 608, 611, 643, 653], "ζ = 1": [93, 95, 96, 102, 127, 130, 137, 157, 172, 186, 187, 188, 190, 206, 209, 216, 230, 252, 321, 343, 354, 383, 389, 390, 399, 411, 419, 446, 476, 478, 487, 510, 510, 522, 564, 579, 587, 596, 606, 610, 648, 657]}, "(0, ζ, 0)": {"ζ = 0": [0, 0, 0, 136, 141, 142, 148, 154, 154, 174, 183, 194, 199, 201, 211, 248, 262, 305, 318, 333, 343, 345, 361, 384, 404, 436, 449, 454, 473, 488, 511, 518, 519, 532, 536, 540, 557, 594, 609, 628, 639, 663], "ζ = 1/2*": [48, 52, 107, 125, 130, 139, 141, 161, 166, 174, 181, 189, 190, 194, 213, 231, 239, 294, 322, 327, 340, 368, 374, 402, 408, 413, 422, 460, 482, 488, 493, 504, 509, 530, 547, 562, 565, 603, 620, 629, 636, 652], "ζ = 1": [93, 95, 96, 102, 127, 130, 137, 157, 172, 186, 187, 188, 190, 206, 209, 216, 230, 252, 321, 343, 354, 383, 389, 390, 399, 411, 419, 446, 476, 478, 487, 510, 510, 522, 564, 579, 587, 596, 606, 610, 648, 657]}, "(0, 0, ζ)": {"ζ = 0": [0, 0, 0, 136, 142, 142, 146, 148, 159, 174, 185, 188, 199, 201, 210, 254, 265, 305, 308, 333, 343, 345, 384, 387, 404, 429, 449, 452, 488, 489, 514, 518, 523, 524, 536, 540, 557, 609, 618, 619, 628, 662], "ζ = 1/4*": [58, 60, 101, 115, 130, 134, 148, 151, 160, 174, 180, 181, 200, 203, 208, 243, 257, 294, 313, 337, 337, 353, 386, 392, 408, 422, 428, 456, 469, 485, 494, 510, 525, 542, 546, 561, 566, 600, 617, 621, 634, 655], "ζ = 1/2": [99, 99, 111, 111, 121, 121, 148, 148, 174, 174, 185, 185, 192, 192, 220, 220, 270, 270, 331, 331, 343, 343, 389, 389, 408, 408, 431, 431, 468, 468, 506, 506, 538, 538, 561, 561, 583, 583, 624, 624, 639, 639]}}, "density_of_states": {"bin_width_cm-1": 40, "percent_of_modes": [0, 2, 7, 10, 12, 7, 3, 3, 6, 6, 7, 5, 7, 7, 6, 7, 4]}, "mean_frequency_cm-1": 349, "mean_frequency_by_element_cm-1": {"Lu": 129, "Cu": 255, "O": 452}, "debye_temperature_of_the_mean_frequency_K": 670, "widest_gap_cm-1": 0, "zero_point_energy_meV_per_atom": 65.0, "vibrational_free_energy_meV_per_atom": {"50 K": 65, "100 K": 63, "200 K": 55, "298 K": 38, "600 K": -48, "1000 K": -218}, "vibrational_entropy_J_per_K_mol_atoms": {"50 K": 1.1, "100 K": 4.6, "200 K": 12.4, "298 K": 19.4, "600 K": 34.4, "1000 K": 46.6}, "isochoric_heat_capacity_J_per_K_mol_atoms": {"50 K": 2.7, "100 K": 7.7, "200 K": 15.2, "298 K": 19.3, "600 K": 23.2, "1000 K": 24.3}, "isochoric_specific_heat_at_298_K_J_per_g_K": 0.368, "mean_on_site_force_constant_N_per_m": {"Lu": 199, "Cu": 322, "O": 209}, "rms_displacement_along_one_axis_at_298_K_Å": {"Lu": 0.062, "Cu": 0.064, "O": 0.073}, "rms_displacement_along_one_axis_at_0_K_Å": {"Lu": 0.029, "Cu": 0.037, "O": 0.052}, "rms_displacement_by_axis_at_298_K_Å": {"Lu": {"a": 0.063, "b": 0.059, "c": 0.063}, "Cu": {"a": 0.068, "b": 0.057, "c": 0.068}, "O": {"a": 0.076, "b": 0.065, "c": 0.075}}}, "ground_state": {"method": "r²SCAN", "program": "dft", "energy_above_hull_meV_per_atom": 0, "magnetic_order": "antiferromagnetic"}, "notes_on_the_results": {"notes": ["The zone's boundary is listed only where a wave doubles the cell. The softest mode there has 74% of its kinetic energy on Lu, 13% on Cu and 13% on O.", "The spectrum has no gap wider than 6 cm⁻¹.", "The forces are those of its calculated antiferromagnetic order at 0 K.", "The remaining notes are on the crystal's structure and ground state.", "Without a U, the gap in r²SCAN of a compound with moments on an open d shell can be several times too narrow."]}, "run_times": {"this_property": ["r²SCAN single point, 110 runs (spin-polarised): from 46 s (14 atoms, 480 k-points) to 5.1 min (28 atoms, 240 k-points) on 16 vCPUs, summing to 3.8 h.", "PBEsol+U single point, 4 runs (14 atoms, spin-polarised): from 8 s (32 k-points, light settings) to 21 s (4×4×4 k-mesh) on 4 vCPUs (AMD EPYC), summing to 57 s.", "PBEsol+U single point (14 atoms, 256 k-points, spin-polarised): 21 s on 16 vCPUs (AMD EPYC).", "PBEsol+U search for the lowest filling of the orbitals, 2 runs (14 atoms, 16 k-points, spin-polarised, light settings): 11 s each on 4 vCPUs (AMD EPYC).", "PBEsol+U relaxation (14 atoms, 128 k-points, spin-polarised, 7 steps): 21 s on 16 vCPUs (AMD EPYC).", "PBEsol+U single point with band energies, 3 runs (14 atoms, 256 k-points, spin-polarised): from 19 s (bands at 30 k-points) to 34 s (bands at 447 k-points) on 16 vCPUs (AMD EPYC), summing to 73 s.", "PBEsol+U DFPT permittivity and Born charges with their ground state (14 atoms, 256 k-points, 1,760-point k-mesh for the field's response in a reduced basis, spin-polarised): 25 min on 32 vCPUs (Intel Xeon).", "phonopy, phonon spectrum and thermal properties from given force constants (14 atoms): 15 s on 4 vCPUs (Intel Xeon).", "phonopy, phonon density of states from given force constants (14 atoms): 6 s on 4 vCPUs (Intel Xeon).", "phonopy, phonon dispersion from given force constants (14 atoms): 2 s on 4 vCPUs (Intel Xeon).", "Together these used 75 vCPU-hours."]}}